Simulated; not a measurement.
{"formula": "NiRh6Al5", "space_group": "Cmmm", "property": "Bader charges", "method": {"name": "r²SCAN, with Bader's analysis of the density", "program": "our DFT code", "known_error": "In our tests on over 100 crystals, our DFT code's and VASP's mean charges of an element differed by 0.01 e in the median, and by about 0.3 e at most, in perchlorates, where our DFT code's match a calculation with all the electrons."}, "notes": ["Sites are numbered by element in the order of the structure's list, and are given only where an element's atoms differ by 0.05 e or more.", "A Bader charge is not an oxidation state: in a salt it's usually smaller, and in an alloy it also counts how the atoms share the space.", "Our own script averages the atoms' charges, and gives any maximum of the density on a bond between two like atoms of a non-metal or metalloid to those atoms.", "Electrons between the atoms, as in an electride, count as an atom's unless the density has a maximum there.", "The remaining notes are on the crystal's structure and ground state.", "r²SCAN can give a metal moments that are too large, or that the real one lacks, and can choose the wrong order."], "values": {"mean_charges_e": {"Ni": 0.23, "Rh": -1.77, "Al": 2.08}, "charges_of_unlike_sites_e": {"Rh1": -1.69, "Rh2": -1.82, "Al1": 2.07, "Al2": 2.06, "Al3": 2.11}, "mean_basin_volumes_Å3": {"Ni": 10.5, "Rh": 20.2, "Al": 5.0}}, "structure": {"cell": {"a": 4.206, "b": 12.586, "c": 5.929}, "sites": [["Ni", "2a", 0, 0, 0], ["Rh", "4l", 0, 0.5, 0.2516], ["Rh", "8n", 0, 0.1677, 0.2506], ["Al", "2d", 0, 0, 0.5], ["Al", "4i", 0, 0.3362, 0], ["Al", "4j", 0, 0.3332, 0.5]], "relaxed_in": "r²SCAN", "starting_structure": "a guess, made by putting other elements into another crystal's structure, and relaxing or resizing it with learned potentials"}, "ground_state": {"method": "r²SCAN", "program": "our DFT code", "energy_above_hull_meV_per_atom": 0, "magnetic_order": "antiferromagnetic"}, "run_times": {"this_property": ["Our DFT code, r²SCAN single point with Bader charges (24 atoms, 270 k-points, spin-polarised): 77 s on 16 vCPUs (AMD EPYC)."]}}